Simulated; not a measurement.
{"formula": "Ca4Ir3", "space_group": "C2/c", "property": "plasma frequency and Fermi velocity", "method": {"name": "r²SCAN", "program": "The DFT code and BoltzTraP2 26.3.1", "known_error": "In our tests on 28 metals, its plasma frequencies missed the measured ones by 13% in the median and were mostly too high, most of all in the magnets Fe and FeSn, at 1.7 and 2.6 times the measured."}, "notes": ["BoltzTraP2 interpolated the bands from 1234 irreducible k-points. The sums over the Fermi surface are at 300 K, without spin–orbit coupling. The plasma frequency is Drude's, unscreened. All electrons are taken to have one mean free path λ, which isn't calculated. Correlations that make electrons heavier are left out."], "structure": {"cell": {"a": 9.291, "b": 6.875, "c": 11.282, "beta": 105.04}, "sites": [["Ca", "8f", 0.0464, 0.2437, 0.4811], ["Ca", "8f", 0.2054, 0.4347, 0.7821], ["Ir", "4e", 0, 0.9366, 0.25], ["Ir", "8f", 0.2111, 0.1052, 0.9332]], "relaxed_in": "r²SCAN", "starting_structure": "a guess, made by putting other elements into another crystal's structure, and relaxing or resizing it with learned potentials"}, "values": {"plasma_frequency_eV": 2.17, "rms_fermi_velocity_1e5_m_per_s": 3.01, "resistivity_times_mean_free_path_1e-16_ohm_m2": 34.3, "lowest_plasma_frequency_eV": 1.8, "highest_plasma_frequency_eV": 2.6, "resistivity_times_mean_free_path_along_best_axis_1e-16_ohm_m2": 24.0, "resistivity_times_mean_free_path_along_worst_axis_1e-16_ohm_m2": 48.0}, "ground_state": {"method": "r²SCAN", "program": "dft", "energy_above_hull_meV_per_atom": 0, "magnetic_order": "none"}, "notes_on_the_results": {"notes": ["The plasma frequency is 2.60 eV normal to the bc plane, 2.03 along b and 1.80 along c, with a root mean square of 2.17. On their own k-mesh, these sums have 0.50 states per eV and atom at the Fermi level.", "The resistivity times λ is 24.0 × 10⁻¹⁶ Ω m² at 6° from the normal to the bc plane, 40.4 along b and 48.0 at 6° from c, with a harmonic mean of 34.3."]}, "run_times": {"this_property": ["r²SCAN single point with band energies, 8 runs (14 atoms, 147 k-points): from 10 s (bands at 70 k-points) to 41 s (bands at 320 k-points) on 16 vCPUs (AMD EPYC), summing to 3.8 min.", "BoltzTraP2, band interpolation and Boltzmann transport, 4 runs (14 atoms, 7 bands): from 2 s (165 irreducible k-points) to 7 s (1,234 irreducible k-points) on 4 vCPUs (AMD EPYC), summing to 15 s.", "Together these used 62 vCPU-minutes."]}}